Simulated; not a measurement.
{"material": "P2/c GdTaO₄(010) on Pnma YF₃(101)", "family": "junctions of semiconductors and insulators", "design": {"substrate": "YF3", "film": "GdTaO4", "fit": 1}, "method": "One abrupt interface between two stoichiometric slabs in vacuum, at 0 K, with the film strained to the substrate. Indices are on the axes of each space group's standard setting. Each crystal was relaxed beforehand in r²SCAN+rVV10 in VASP. The learned potential PET-MAD ranked its faces and endings, and with D3 chose the arrangement, and but for magnetic metals and some other magnets set the film's thinning and inner displacements and each slab's far face, which DFT holds as they are. r²SCAN+rVV10 in our DFT code (PAW, 480 eV, dipole correction) relaxed up to 6 Å on each side of the interface, and the same atoms of each slab alone, for up to three pairs of endings. The values are those of the pair with the highest work of separation less the cost of its two cuts, which is the potential's less what the bare slabs gain in DFT. Band edges are those of the unstrained bulk crystals in HSE06, plus any spin–orbit shift from r²SCAN in VASP, lined up by the atoms' potentials in each slab's middle, and followed to the interface along any field there.", "check_against_measurements": {"summary": "The valence offsets were compared with published measurements on 103 pairs, whatever face was measured, and the conduction offsets on 40, many of them derived from measured gaps. They were 0.91 and 0.93 eV off (root mean square). Half of the valence offsets were within 0.38 eV, but 19 missed by over 1 eV, and the worst by 3.9 eV. Sorted afterwards, those with a face that is said to be made neutral by a partly filled plane, or with a warning of a field, did no better than predicting no change, and those with a gap of over 6 eV were about 1.2 eV off. The work and the dipole are unchecked. About a fifth of the library was added after this comparison: most of its magnets, ordered alloys and semimetals, every crystal of over 24 atoms, and those with Pr, Nd or a noble gas.", "properties": {"valence offset": {"bar": "missed, with a mean error in a change of 0.92 eV, against a bar of 0.35 and 1.76 for predicting no change", "least_change_taken_as_resolved": "0.95 eV"}, "conduction offset": {"bar": "missed, with a mean error in a change of 0.70 eV, against a bar of 0.35 and 1.42 for predicting no change", "least_change_taken_as_resolved": "0.95 eV"}}}, "known_limit": "Where our DFT code holds a lanthanide's 4f shell in the core, it uses pslibrary's PAW files with an added f projector. That projector was set by agreement with VASP, so a repeat in VASP isn't wholly independent.", "warnings": ["The 4f electrons of Gd are held in the core, as for a trivalent atom, by pslibrary's PAW files with an added f projector that was set by agreement with VASP.", "Nothing tests how far the two crystals would react in time, or whether this interface could be grown. Other faces, endings or oxygen contents can give very different values."], "caution": "Some of these results are doubtful; see the notes after them.", "substrate": {"formula": "YF3", "space_group": "Pnma", "lattice_lengths_A": [6.37, 6.835, 4.34], "face": "(101)", "cells_in_the_ending": 1, "outer_planes_before_relaxing": "F, F at 0.6 Å, F₂ at 1.0 Å, Y at 1.3 Å (the cut goes through a plane of F₂, and leaves it partly filled, with F)", "on_the_relaxed_bare_face": "each element's outermost atom lies at a depth of 0.0 Å for F and 1.3 Å for Y", "hse06_gap_eV": 10.31, "r2scan_rvv10_gap_without_spin_orbit_coupling_eV": 8.72, "spin_orbit_coupling_included": true, "bare_ionisation_energy_eV": 10.91, "bare_electron_affinity_eV": 0.6}, "film": {"formula": "GdTaO4", "space_group": "P2/c", "lattice_lengths_A": [5.141, 5.462, 5.326], "face": "(010)", "cells_in_the_ending": 1, "outer_planes_before_relaxing": "O₂, Gd at 0.8 Å, Ta at 1.2 Å, O₂ at 1.9 Å", "on_the_relaxed_bare_face": "each element's outermost atom lies at a depth of 0.0 Å for O, 0.9 Å for Gd and 1.2 Å for Ta", "note": "The lattice lengths are the unstrained crystal's, and the bare levels the strained film's.", "hse06_gap_eV": 5.6, "r2scan_rvv10_gap_without_spin_orbit_coupling_eV": 4.54, "spin_orbit_coupling_included": true, "bare_ionisation_energy_eV": 8.52, "bare_electron_affinity_eV": 2.92}, "fit": "2 cells of GdTaO₄(010) on 1 of YF₃(101), with [101] along [010], in 52.7 Å² and 192 atoms; the film is strained by +0.2% and −3.3% in the plane and +1.4% along its normal", "values": {"valence_offset_eV": 1.99, "conduction_offset_eV": -2.72, "work_of_separation_J_per_m2": 0.94, "shortest_distance_across_A": 2.23, "interface_dipole_eV": -0.4, "alignment": "straddling (type I), with the lower conduction edge in GdTaO₄ and the higher valence edge in GdTaO₄"}, "standard_errors": {}, "definitions": {"valence_offset_eV": "The film's valence edge less the substrate's.", "conduction_offset_eV": "The film's conduction edge less the substrate's.", "work_of_separation_J_per_m2": "The energy to part the interface into two relaxed slabs, with the film still strained.", "shortest_distance_across_A": "The shortest distance between an atom of the substrate and one of the film.", "interface_dipole_eV": "How far joining raises the film's levels against the substrate's, from where a common vacuum level puts them."}, "search": ["the learned potential PET-MAD, with D3's dispersion, relaxed 32 placings, and has a work of separation of 0.89 J/m² for this one", "YF₃ ends, before relaxing and in one cell of its face, in F, F at 0.6 Å, F₂ at 1.0 Å, Y at 1.3 Å (the cut goes through a plane of F₂, and leaves it partly filled, with F)", "GdTaO₄ ends, before relaxing and in one cell of its face, in O₂, Gd at 0.8 Å, Ta at 1.2 Å, O₂ at 1.9 Å", "the potential has no spin, and was given Y in place of Gd"], "other_endings": [], "bonding": "shortest distance across 2.23 Å (O–Y, the film's atom first); contacts within 1.17 times their covalent radii and 0.7 Å of both atoms' shortest: O–Y 7.6 per nm² at 2.23–2.72 Å, Ta–F 1.9 per nm² at 2.28 Å, Gd–F 7.6 per nm² at 2.29–2.52 Å", "structure": {"cell_A": [[6.835, 0.0, 0.0], [0.0, 7.708, 0.0], [0.0, 0.0, 57.6]], "symbols": "F F F F Y Y F F F F Y Y F F F F F F F F Y Y F F F F Y Y F F F F F F F F Y Y F F F F Y Y F F F F F F F F Y Y F F F F Y Y F F F F F F F F Y Y F F F F Y Y F F F F F F F F Y Y F F F F Y Y F F F F O O Gd Ta O O O O Ta Gd O O O O Gd Ta O O O O Ta Gd O O O O Gd Ta O O O O Ta Gd O O O O Gd Ta O O O O Ta Gd O O O O Gd Ta O O O O Ta Gd O O O O Gd Ta O O O O Ta Gd O O O O Gd Ta O O O O Ta Gd O O O O Gd Ta O O O O Ta Gd O O", "substrate_atoms": 96, "positions_from_the_learned_potential_A": [[1.71, 5.77, 7.1], [1.71, 2.04, 7.64], [3.79, 0.32, 7.86], [6.47, 0.32, 7.86], [1.71, 4.05, 8.44], [1.71, 7.63, 8.53], [3.89, 3.42, 8.65], [6.36, 3.42, 8.65], [3.09, 5.75, 9.22], [0.33, 5.75, 9.22], [5.13, 1.41, 9.21], [5.13, 4.99, 9.83], [2.98, 1.25, 10.05], [0.44, 1.25, 10.05], [5.13, 7.21, 10.44], [1.71, 3.67, 10.63], [5.13, 2.98, 11.0], [1.71, 7.03, 11.32], [3.86, 5.31, 11.66], [6.39, 5.31, 11.66], [1.71, 1.48, 11.92], [1.71, 5.08, 12.44], [3.86, 0.91, 12.47], [6.39, 0.91, 12.47], [2.99, 3.23, 12.84], [0.43, 3.23, 12.84], [5.13, 6.76, 12.91], [5.13, 2.6, 13.36], [2.99, 6.51, 13.68], [0.43, 6.51, 13.68], [5.13, 4.8, 14.08], [1.71, 1.16, 14.23], [5.13, 0.53, 14.69], [1.71, 4.6, 14.84], [3.85, 2.89, 15.23], [6.4, 2.89, 15.23], [1.71, 6.79, 15.56], [1.71, 2.63, 16.01], [3.85, 6.17, 16.08], [6.4, 6.17, 16.08], [2.99, 0.78, 16.42], [0.43, 0.78, 16.42], [5.13, 4.32, 16.5], [5.13, 0.16, 16.94], [2.99, 4.06, 17.27], [0.43, 4.06, 17.27], [5.13, 2.35, 17.66], [1.71, 6.43, 17.81], [5.13, 5.79, 18.27], [1.71, 2.16, 18.42], [3.85, 0.45, 18.82], [6.4, 0.45, 18.82], [1.71, 4.35, 19.14], [1.71, 0.19, 19.59], [3.85, 3.72, 19.66], [6.4, 3.72, 19.66], [2.99, 6.05, 20.01], [0.43, 6.05, 20.01], [5.13, 1.88, 20.08], [5.13, 5.42, 20.53], [2.99, 1.62, 20.85], [0.43, 1.62, 20.85], [5.13, 7.62, 21.25], [1.71, 3.98, 21.4], [5.13, 3.35, 21.86], [1.71, 7.42, 22.01], [3.85, 5.71, 22.41], [6.4, 5.71, 22.41], [1.71, 1.91, 22.73], [1.68, 5.44, 23.23], [3.82, 1.2, 23.25], [6.41, 1.22, 23.18], [3.02, 3.63, 23.53], [0.38, 3.59, 23.56], [5.15, 7.08, 23.67], [5.13, 2.93, 24.06], [3.02, 6.68, 24.62], [0.45, 6.86, 24.67], [5.31, 5.07, 24.88], [1.7, 1.79, 24.95], [5.21, 0.92, 25.27], [1.43, 4.77, 25.6], [3.88, 3.21, 25.87], [6.33, 2.93, 26.33], [1.98, 6.72, 26.66], [1.87, 2.86, 26.91], [4.4, 6.63, 26.76], [6.73, 6.48, 27.73], [3.1, 0.92, 26.98], [0.72, 0.89, 27.15], [5.2, 4.65, 27.28], [5.36, 0.88, 27.43], [2.92, 4.82, 27.49], [0.43, 4.16, 28.34], [4.16, 2.81, 28.22], [4.31, 0.05, 29.16], [0.15, 0.08, 50.5], [4.1, 0.16, 50.5], [5.54, 3.97, 49.54], [5.54, 0.12, 49.36], [5.53, 5.99, 48.62], [5.56, 1.96, 48.62], [3.89, 0.02, 47.81], [3.78, 4.07, 47.81], [3.84, 5.9, 47.12], [0.42, 5.9, 46.75], [2.47, 6.26, 45.92], [5.21, 5.54, 45.92], [0.08, 7.44, 45.0], [4.18, 0.51, 45.0], [5.55, 3.97, 44.17], [5.55, 0.12, 43.78], [5.51, 6.0, 43.05], [5.59, 1.95, 43.05], [3.88, 0.02, 42.36], [3.8, 4.07, 42.36], [3.84, 5.9, 41.63], [0.42, 5.9, 41.24], [2.48, 6.29, 40.41], [5.2, 5.52, 40.41], [0.08, 7.44, 39.46], [4.18, 0.51, 39.46], [5.55, 3.97, 38.63], [5.55, 0.12, 38.24], [5.51, 6.0, 37.51], [5.59, 1.95, 37.51], [3.88, 0.02, 36.82], [3.8, 4.07, 36.82], [3.84, 5.9, 36.09], [0.42, 5.9, 35.7], [2.48, 6.29, 34.87], [5.2, 5.52, 34.87], [0.07, 7.43, 33.96], [4.21, 0.48, 34.02], [5.55, 3.99, 33.11], [5.53, 0.11, 32.76], [5.47, 6.02, 31.96], [5.61, 1.94, 32.04], [3.76, 0.04, 31.49], [3.7, 4.09, 31.26], [3.67, 6.01, 30.54], [0.27, 5.78, 30.18], [2.25, 6.27, 29.38], [5.04, 5.33, 29.4], [3.57, 3.94, 50.5], [0.68, 4.01, 50.5], [2.13, 0.12, 49.54], [2.13, 3.97, 49.36], [2.11, 2.14, 48.62], [2.14, 5.81, 48.62], [0.48, 3.87, 47.81], [0.36, 0.22, 47.81], [0.42, 2.05, 47.12], [3.84, 2.05, 46.75], [5.89, 2.41, 45.92], [1.79, 1.68, 45.92], [3.5, 3.59, 45.0], [0.77, 4.36, 45.0], [2.13, 0.12, 44.17], [2.13, 3.97, 43.78], [2.09, 2.14, 43.05], [2.18, 5.8, 43.05], [0.46, 3.88, 42.36], [0.38, 0.22, 42.36], [0.42, 2.05, 41.63], [3.84, 2.05, 41.24], [5.89, 2.43, 40.41], [1.79, 1.66, 40.41], [3.5, 3.59, 39.46], [0.77, 4.36, 39.46], [2.13, 0.12, 38.63], [2.13, 3.97, 38.24], [2.09, 2.14, 37.51], [2.18, 5.8, 37.51], [0.46, 3.88, 36.82], [0.38, 0.22, 36.82], [0.42, 2.05, 36.09], [3.84, 2.05, 35.7], [5.89, 2.43, 34.87], [1.79, 1.66, 34.87], [3.5, 3.61, 33.95], [0.76, 4.36, 33.94], [2.13, 0.09, 33.16], [2.14, 3.97, 32.74], [2.08, 2.12, 32.08], [2.14, 5.79, 32.01], [0.42, 3.85, 31.29], [0.43, 0.16, 31.26], [0.54, 1.99, 30.59], [3.91, 2.03, 30.35], [6.01, 1.86, 29.37], [1.91, 2.07, 29.36]], "relaxed_positions_A": [[1.71, 5.77, 7.1], [1.71, 2.04, 7.64], [3.79, 0.32, 7.86], [6.47, 0.32, 7.86], [1.71, 4.05, 8.44], [1.71, 7.63, 8.53], [3.89, 3.42, 8.65], [6.36, 3.42, 8.65], [3.09, 5.75, 9.22], [0.33, 5.75, 9.22], [5.13, 1.41, 9.21], [5.13, 4.99, 9.83], [2.98, 1.25, 10.05], [0.44, 1.25, 10.05], [5.13, 7.21, 10.44], [1.71, 3.67, 10.63], [5.13, 2.98, 11.0], [1.71, 7.03, 11.32], [3.86, 5.31, 11.66], [6.39, 5.31, 11.66], [1.71, 1.48, 11.92], [1.71, 5.08, 12.44], [3.86, 0.91, 12.47], [6.39, 0.91, 12.47], [2.99, 3.23, 12.84], [0.43, 3.23, 12.84], [5.13, 6.76, 12.91], [5.13, 2.6, 13.36], [2.99, 6.51, 13.68], [0.43, 6.51, 13.68], [5.13, 4.8, 14.08], [1.71, 1.16, 14.23], [5.13, 0.53, 14.69], [1.71, 4.6, 14.84], [3.85, 2.89, 15.23], [6.4, 2.89, 15.23], [1.71, 6.79, 15.56], [1.71, 2.63, 16.01], [3.85, 6.17, 16.08], [6.4, 6.17, 16.08], [2.99, 0.78, 16.42], [0.43, 0.78, 16.42], [5.13, 4.32, 16.5], [5.13, 0.16, 16.94], [2.99, 4.06, 17.27], [0.43, 4.06, 17.27], [5.13, 2.35, 17.66], [1.71, 6.43, 17.81], [5.13, 5.79, 18.27], [1.71, 2.16, 18.42], [3.85, 0.45, 18.82], [6.4, 0.45, 18.82], [1.71, 4.35, 19.14], [1.71, 0.19, 19.59], [3.85, 3.72, 19.66], [6.4, 3.72, 19.66], [2.99, 6.05, 20.01], [0.43, 6.05, 20.01], [5.13, 1.88, 20.08], [5.13, 5.42, 20.53], [2.99, 1.62, 20.85], [0.43, 1.62, 20.85], [5.13, 7.62, 21.25], [1.71, 3.98, 21.4], [5.13, 3.35, 21.86], [1.71, 7.42, 22.01], [3.85, 5.71, 22.41], [6.4, 5.71, 22.41], [1.71, 1.91, 22.73], [1.68, 5.44, 23.23], [3.82, 1.2, 23.25], [6.42, 1.21, 23.18], [3.02, 3.63, 23.53], [0.38, 3.59, 23.55], [5.15, 7.08, 23.66], [5.13, 2.92, 24.05], [3.02, 6.68, 24.62], [0.44, 6.85, 24.66], [5.3, 5.06, 24.87], [1.7, 1.78, 24.94], [5.2, 0.91, 25.26], [1.43, 4.77, 25.58], [3.88, 3.19, 25.85], [6.33, 2.92, 26.31], [1.99, 6.71, 26.66], [1.87, 2.85, 26.89], [4.41, 6.63, 26.75], [6.73, 6.48, 27.74], [3.11, 0.91, 27.01], [0.72, 0.88, 27.14], [5.2, 4.64, 27.26], [5.36, 0.88, 27.41], [2.93, 4.81, 27.46], [0.44, 4.17, 28.29], [4.16, 2.79, 28.18], [4.43, 0.0, 29.19], [0.13, 0.1, 50.54], [4.08, 0.18, 50.54], [5.53, 3.99, 49.58], [5.52, 0.14, 49.41], [5.51, 6.01, 48.67], [5.54, 1.98, 48.66], [3.87, 0.04, 47.86], [3.76, 4.09, 47.85], [3.82, 5.92, 47.16], [0.4, 5.92, 46.79], [2.45, 6.28, 45.96], [5.19, 5.56, 45.96], [0.06, 7.46, 45.04], [4.17, 0.53, 45.04], [5.53, 3.99, 44.21], [5.53, 0.14, 43.82], [5.49, 6.02, 43.09], [5.57, 1.97, 43.09], [3.86, 0.04, 42.41], [3.78, 4.09, 42.4], [3.82, 5.92, 41.67], [0.4, 5.92, 41.28], [2.46, 6.31, 40.45], [5.19, 5.53, 40.45], [0.06, 7.46, 39.5], [4.17, 0.53, 39.5], [5.53, 3.99, 38.67], [5.53, 0.14, 38.28], [5.49, 6.02, 37.55], [5.57, 1.97, 37.55], [3.86, 0.04, 36.87], [3.78, 4.09, 36.86], [3.82, 5.92, 36.13], [0.4, 5.92, 35.74], [2.46, 6.31, 34.91], [5.19, 5.53, 34.91], [0.04, 7.45, 33.96], [4.21, 0.49, 34.02], [5.53, 4.02, 33.11], [5.52, 0.13, 32.75], [5.46, 6.04, 31.93], [5.62, 1.95, 32.04], [3.76, 0.06, 31.48], [3.7, 4.12, 31.29], [3.68, 6.02, 30.52], [0.27, 5.8, 30.14], [2.29, 6.29, 29.33], [5.02, 5.26, 29.39], [3.55, 3.96, 50.54], [0.66, 4.03, 50.54], [2.11, 0.14, 49.58], [2.11, 3.99, 49.41], [2.09, 2.15, 48.67], [2.12, 5.83, 48.66], [0.46, 3.89, 47.86], [0.34, 0.24, 47.85], [0.4, 2.07, 47.16], [3.82, 2.06, 46.79], [5.87, 2.43, 45.96], [1.77, 1.7, 45.96], [3.48, 3.61, 45.04], [0.75, 4.38, 45.04], [2.11, 0.14, 44.21], [2.11, 3.99, 43.82], [2.07, 2.16, 43.09], [2.16, 5.82, 43.09], [0.44, 3.9, 42.41], [0.36, 0.23, 42.4], [0.4, 2.07, 41.67], [3.82, 2.06, 41.28], [5.88, 2.45, 40.45], [1.77, 1.68, 40.45], [3.48, 3.61, 39.5], [0.75, 4.38, 39.5], [2.11, 0.14, 38.67], [2.11, 3.99, 38.28], [2.07, 2.16, 37.55], [2.16, 5.82, 37.55], [0.44, 3.9, 36.87], [0.36, 0.23, 36.86], [0.4, 2.07, 36.13], [3.82, 2.06, 35.74], [5.88, 2.45, 34.91], [1.77, 1.68, 34.91], [3.46, 3.64, 33.96], [0.75, 4.39, 33.94], [2.12, 0.11, 33.16], [2.12, 3.99, 32.73], [2.08, 2.14, 32.07], [2.13, 5.81, 31.96], [0.42, 3.86, 31.28], [0.43, 0.18, 31.26], [0.54, 2.01, 30.58], [3.92, 2.06, 30.34], [6.03, 1.89, 29.34], [1.91, 2.08, 29.34]], "largest_force_eV_per_A": 0.055}, "notes_on_the_results": {"warnings": ["YF₃'s bare levels, and so the dipole, are those of its partly filled plane, and may be far from a real surface's. So may the line-up, where the crystals hardly bond.", "The joined cell has rearranged, moving an atom of F in YF₃ by 1.7 Å, and another search could end elsewhere.", "The crystals have begun to react or mix, and the values include that. These atoms have lost at least half of their shortest bonds to their own crystal, and are bonded to the other: 1 F of YF₃ (from Y to Ta)."]}, "run_times": ["structure search with the learned potential PET-MAD and D3 (192 atoms): 702 s on 16 vCPUs (AMD EPYC).", "r²SCAN+rVV10 potentials and edges of a bulk crystal in our DFT code (16 atoms): 5 s on 16 vCPUs (AMD EPYC).", "HSE06 band edges of a bulk crystal in our DFT code (16 atoms): 9 s on 16 vCPUs (Intel Xeon).", "r²SCAN+rVV10 potentials and edges of a bulk crystal in our DFT code (12 atoms): 5 s on 16 vCPUs (AMD EPYC).", "HSE06 band edges of a bulk crystal in our DFT code (12 atoms): 31 s on 16 vCPUs (AMD EPYC).", "r²SCAN+rVV10 relaxation of a slab in our DFT code, 2 runs (96 to 192 atoms): 147 to 2,546 s each on 16 vCPUs (AMD EPYC, Intel Xeon).", "r²SCAN+rVV10 single point of a slab in our DFT code, 2 runs (96 to 192 atoms): 139 to 3,670 s each on 16 vCPUs (AMD EPYC, Intel Xeon).", "r²SCAN+rVV10 relaxation of a slab in our DFT code (96 atoms): 81 s on 16 vCPUs (Intel Xeon).", "r²SCAN+rVV10 single point of a slab in our DFT code (96 atoms): 85 s on 16 vCPUs (Intel Xeon)."]}